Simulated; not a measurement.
{"material": "Pnma SrZrO₃(010) on P4mm BaTiO₃(100)", "family": "junctions of semiconductors and insulators", "design": {"substrate": "BaTiO3", "film": "SrZrO3", "fit": 1}, "method": "One abrupt interface between two stoichiometric slabs in vacuum, at 0 K, with the film strained to the substrate. Indices are on the axes of each space group's standard setting. Each crystal was relaxed beforehand in r²SCAN+rVV10 in VASP. The learned potential PET-MAD ranked its faces and endings, and with D3 chose the arrangement, and but for magnetic metals and some other magnets set the film's thinning and inner displacements and each slab's far face, which DFT holds as they are. r²SCAN+rVV10 in our DFT code (PAW, 480 eV, dipole correction) relaxed up to 6 Å on each side of the interface, and the same atoms of each slab alone, for up to three pairs of endings. The values are those of the pair with the highest work of separation less the cost of its two cuts, which is the potential's less what the bare slabs gain in DFT. Band edges are those of the unstrained bulk crystals in HSE06, plus any spin–orbit shift from r²SCAN in VASP, lined up by the atoms' potentials in each slab's middle, and followed to the interface along any field there.", "check_against_measurements": {"summary": "The valence offsets were compared with published measurements on 103 pairs, whatever face was measured, and the conduction offsets on 40, many of them derived from measured gaps. They were 0.91 and 0.93 eV off (root mean square). Half of the valence offsets were within 0.38 eV, but 19 missed by over 1 eV, and the worst by 3.9 eV. Sorted afterwards, those with a face that is said to be made neutral by a partly filled plane, or with a warning of a field, did no better than predicting no change, and those with a gap of over 6 eV were about 1.2 eV off. The work and the dipole are unchecked. About a fifth of the library was added after this comparison: most of its magnets, ordered alloys and semimetals, every crystal of over 24 atoms, and those with Pr, Nd or a noble gas.", "properties": {"valence offset": {"bar": "missed, with a mean error in a change of 0.92 eV, against a bar of 0.35 and 1.76 for predicting no change", "least_change_taken_as_resolved": "0.95 eV"}, "conduction offset": {"bar": "missed, with a mean error in a change of 0.70 eV, against a bar of 0.35 and 1.42 for predicting no change", "least_change_taken_as_resolved": "0.95 eV"}}}, "warnings": ["Nothing tests how far the two crystals would react in time, or whether this interface could be grown. Other faces, endings or oxygen contents can give very different values."], "caution": "Some of these results are doubtful; see the notes after them.", "substrate": {"formula": "BaTiO3", "space_group": "P4mm", "lattice_lengths_A": [3.976, 3.976, 4.038], "face": "(100)", "cells_in_the_ending": 1, "outer_planes_before_relaxing": "TiO₂, BaO at 2.0 Å", "on_the_relaxed_bare_face": "each element's outermost atom lies at a depth of 0.0 Å for O, 0.1 Å for Ti and 1.9 Å for Ba", "hse06_gap_eV": 3.28, "r2scan_rvv10_gap_without_spin_orbit_coupling_eV": 2.21, "spin_orbit_coupling_included": true, "bare_ionisation_energy_eV": 7.46, "bare_electron_affinity_eV": 4.17}, "film": {"formula": "SrZrO3", "space_group": "Pnma", "lattice_lengths_A": [5.826, 8.203, 5.782], "face": "(010)", "cells_in_the_ending": 1, "outer_planes_before_relaxing": "Sr₂O₂, O₂ at 1.7 Å, Zr₂ at 2.1 Å, O₂ at 2.4 Å", "on_the_relaxed_bare_face": "each element's outermost atom lies at a depth of 0.0 Å for O, 0.1 Å for Sr and 2.0 Å for Zr", "note": "The lattice lengths are the unstrained crystal's, and the bare levels the strained film's.", "hse06_gap_eV": 5.3, "r2scan_rvv10_gap_without_spin_orbit_coupling_eV": 4.28, "spin_orbit_coupling_included": true, "bare_ionisation_energy_eV": 5.07, "bare_electron_affinity_eV": -0.24}, "fit": "1 cell of SrZrO₃(010) on 2 of BaTiO₃(100), with [100] along [011], in 32.1 Å² and 100 atoms; the film is strained by −1.5% and −3.2% in the plane and +1.9% along its normal", "values": {"valence_offset_eV": -0.48, "conduction_offset_eV": 1.53, "work_of_separation_J_per_m2": 3.1, "shortest_distance_across_A": 1.92, "interface_dipole_eV": -2.87, "alignment": "straddling (type I), with the lower conduction edge in BaTiO₃ and the higher valence edge in BaTiO₃"}, "standard_errors": {}, "definitions": {"valence_offset_eV": "The film's valence edge less the substrate's.", "conduction_offset_eV": "The film's conduction edge less the substrate's.", "work_of_separation_J_per_m2": "The energy to part the interface into two relaxed slabs, with the film still strained.", "shortest_distance_across_A": "The shortest distance between an atom of the substrate and one of the film.", "interface_dipole_eV": "How far joining raises the film's levels against the substrate's, from where a common vacuum level puts them."}, "search": ["the learned potential PET-MAD, with D3's dispersion, relaxed 64 placings of 4 pairs of endings, and has a work of separation of 3.15 J/m² for this one", "BaTiO₃ ends, before relaxing and in one cell of its face, in TiO₂, BaO at 2.0 Å", "SrZrO₃ ends, before relaxing and in one cell of its face, in Sr₂O₂, O₂ at 1.7 Å, Zr₂ at 2.1 Å, O₂ at 2.4 Å"], "other_endings": ["in the same DFT with BaTiO₃ ending in BaO, TiO₂ at 2.0 Å and SrZrO₃ ending in O₂, Zr₂ at 0.3 Å, O₂ at 0.6 Å, Sr₂O₂ at 2.4 Å, which ranks 0.71 J/m² behind: valence offset −0.35 eV, conduction offset +1.67 eV, dipole +2.59 eV and work of separation 2.36 J/m², with a bare ionisation energy of 3.83 eV for BaTiO₃, a bare ionisation energy of 6.76 eV for SrZrO₃ and Zr–O nearest across (its joined cell's furthest atom, of O, moved 0.19 Å)", "in the same DFT with SrZrO₃ ending in O₂, Zr₂ at 0.3 Å, O₂ at 0.6 Å, Sr₂O₂ at 2.4 Å, which ranks 0.73 J/m² behind: valence offset −0.17 eV, conduction offset +1.85 eV, dipole −0.86 eV and work of separation 2.36 J/m², with a bare ionisation energy of 6.76 eV for SrZrO₃ and O–Ti nearest across (its joined cell's furthest atom, of O, moved 0.88 Å)"], "bonding": "shortest distance across 1.92 Å (O–Ti, the film's atom first); contacts within 1.17 times their covalent radii and 0.7 Å of both atoms' shortest: O–Ti 6.2 per nm² at 1.92–1.93 Å, Sr–O 24.9 per nm² at 2.62–2.82 Å", "structure": {"cell_A": [[3.976, 4.038, 0.0], [-3.976, 4.038, 0.0], [0.0, 0.0, 53.76]], "symbols": "Ba O Ti O O Ba O Ti O O Ba O Ti O O Ba O Ti O O Ba O Ti O O Ba O Ti O O Ba O Ti O O Ba O Ti O O Ba O Ti O O Ba O Ti O O O O Zr Zr O O Sr Sr O O O O Zr Zr O O Sr Sr O O O O Zr Zr O O Sr Sr O O O O Zr Zr O O Sr Sr O O O O Zr Zr O O Sr Sr O O", "substrate_atoms": 50, "positions_from_the_learned_potential_A": [[0.01, 0.02, 7.49], [-2.0, 6.01, 7.44], [2.0, 2.07, 9.34], [1.99, 3.97, 9.35], [-0.01, 1.98, 9.36], [0.0, 0.01, 11.4], [-1.99, 6.01, 11.39], [1.99, 2.09, 13.36], [1.99, 3.95, 13.36], [-0.0, 1.97, 13.36], [-0.0, 0.01, 15.34], [-1.99, 6.01, 15.34], [1.99, 2.09, 17.33], [1.99, 3.95, 17.33], [-0.0, 1.97, 17.33], [-0.0, 0.01, 19.32], [-1.99, 6.01, 19.32], [2.04, 2.09, 21.29], [1.98, 3.94, 21.32], [-0.04, 1.97, 21.32], [-3.95, 4.05, 23.28], [-1.98, 5.98, 23.3], [2.04, 2.11, 25.28], [1.99, 3.95, 25.25], [-0.04, 1.99, 25.24], [0.01, 4.06, 7.49], [1.98, 6.01, 7.44], [-1.97, 2.07, 9.34], [-1.99, 3.97, 9.35], [-0.01, 6.02, 9.36], [0.0, 4.05, 11.4], [1.99, 6.01, 11.39], [-1.99, 2.09, 13.36], [-1.99, 3.95, 13.36], [-0.0, 6.01, 13.36], [-0.0, 4.05, 15.34], [1.99, 6.01, 15.34], [-1.99, 2.09, 17.33], [-1.99, 3.95, 17.33], [-0.0, 6.01, 17.33], [-0.0, 4.05, 19.32], [1.99, 6.01, 19.32], [-1.94, 2.1, 21.29], [-2.0, 3.94, 21.3], [-0.03, 6.01, 21.3], [0.02, 4.06, 23.28], [1.94, 6.03, 23.3], [-1.91, 2.08, 25.28], [-2.01, 3.94, 25.38], [-0.05, 6.0, 25.38], [1.64, 4.0, 46.03], [-0.01, 1.62, 46.32], [-1.92, 1.97, 45.87], [1.93, 2.04, 45.87], [-1.79, 3.99, 45.6], [-0.02, 6.22, 45.69], [0.05, 4.16, 43.93], [-3.86, 4.04, 43.99], [2.24, 5.75, 43.88], [1.62, 2.15, 43.88], [-0.01, 6.41, 42.14], [-1.6, 4.0, 42.04], [-2.01, 6.01, 41.79], [1.97, 6.02, 41.79], [-0.01, 1.59, 41.5], [1.59, 4.0, 41.53], [-0.11, 3.86, 39.71], [3.82, 3.9, 39.71], [-2.2, 2.3, 39.72], [-1.67, 5.83, 39.72], [1.6, 4.0, 37.9], [-0.01, 1.59, 37.93], [1.98, 6.02, 37.62], [-2.0, 6.02, 37.62], [-1.62, 4.0, 37.35], [-0.01, 6.42, 37.33], [0.08, 4.13, 35.54], [-3.85, 4.1, 35.54], [2.18, 5.7, 35.54], [1.65, 2.17, 35.54], [-0.01, 6.41, 33.75], [-1.62, 4.0, 33.72], [-2.0, 6.02, 33.45], [1.97, 6.02, 33.45], [-0.01, 1.59, 33.15], [1.59, 4.0, 33.17], [-0.11, 3.87, 31.34], [3.83, 3.9, 31.34], [-2.2, 2.28, 31.38], [-1.69, 5.84, 31.38], [1.55, 4.0, 29.48], [-0.01, 1.55, 29.51], [1.95, 6.03, 29.28], [-1.99, 6.0, 29.28], [-1.51, 4.0, 29.1], [-0.02, 6.54, 29.08], [0.06, 4.06, 27.13], [0.03, 0.05, 27.13], [2.06, 5.84, 27.2], [1.79, 2.04, 27.2]], "relaxed_positions_A": [[0.01, 0.02, 7.49], [-2.0, 6.01, 7.44], [2.0, 2.07, 9.34], [1.99, 3.97, 9.35], [-0.01, 1.98, 9.36], [0.0, 0.01, 11.4], [-1.99, 6.01, 11.39], [1.99, 2.09, 13.36], [1.99, 3.95, 13.36], [0.0, 1.97, 13.36], [0.0, 0.01, 15.34], [-1.99, 6.01, 15.34], [1.99, 2.09, 17.33], [1.99, 3.95, 17.33], [0.0, 1.97, 17.33], [0.0, 0.01, 19.32], [-1.99, 6.01, 19.32], [2.04, 2.09, 21.31], [1.98, 3.95, 21.32], [-0.03, 1.97, 21.32], [-3.95, 4.05, 23.29], [-1.98, 5.99, 23.29], [2.05, 2.11, 25.29], [2.0, 3.96, 25.25], [-0.03, 1.99, 25.23], [0.01, 4.06, 7.49], [1.98, 6.01, 7.44], [-1.97, 2.07, 9.34], [-1.99, 3.97, 9.35], [-0.01, 6.02, 9.36], [0.0, 4.05, 11.4], [1.99, 6.01, 11.39], [-1.99, 2.09, 13.36], [-1.99, 3.95, 13.36], [0.0, 6.01, 13.36], [0.0, 4.05, 15.34], [1.99, 6.01, 15.34], [-1.99, 2.09, 17.33], [-1.99, 3.95, 17.33], [0.0, 6.01, 17.33], [0.0, 4.05, 19.32], [1.99, 6.01, 19.32], [-1.94, 2.1, 21.31], [-2.0, 3.95, 21.3], [-0.03, 6.01, 21.3], [0.02, 4.06, 23.29], [1.94, 6.03, 23.29], [-1.91, 2.08, 25.29], [-2.01, 3.95, 25.38], [-0.04, 6.0, 25.38], [1.64, 4.0, 46.04], [-0.01, 1.62, 46.33], [-1.92, 1.97, 45.89], [1.93, 2.04, 45.88], [-1.79, 3.99, 45.62], [-0.02, 6.23, 45.71], [0.05, 4.16, 43.95], [-3.86, 4.04, 44.0], [2.24, 5.75, 43.9], [1.62, 2.16, 43.9], [-0.01, 6.41, 42.16], [-1.6, 4.0, 42.06], [-2.01, 6.01, 41.81], [1.98, 6.02, 41.81], [-0.01, 1.59, 41.52], [1.59, 4.0, 41.55], [-0.11, 3.86, 39.73], [3.82, 3.9, 39.73], [-2.2, 2.3, 39.73], [-1.67, 5.83, 39.73], [1.6, 4.0, 37.92], [-0.01, 1.59, 37.95], [1.98, 6.02, 37.64], [-2.0, 6.02, 37.64], [-1.62, 4.0, 37.37], [-0.01, 6.42, 37.34], [0.09, 4.13, 35.55], [-3.85, 4.1, 35.55], [2.18, 5.71, 35.55], [1.65, 2.17, 35.55], [-0.01, 6.42, 33.77], [-1.62, 4.0, 33.74], [-2.0, 6.02, 33.46], [1.98, 6.02, 33.46], [-0.01, 1.59, 33.16], [1.59, 4.0, 33.19], [-0.11, 3.87, 31.37], [3.83, 3.91, 31.36], [-2.2, 2.27, 31.38], [-1.69, 5.85, 31.38], [1.55, 4.0, 29.48], [-0.02, 1.55, 29.51], [1.95, 6.03, 29.3], [-1.99, 6.0, 29.3], [-1.52, 4.0, 29.1], [-0.02, 6.53, 29.07], [0.06, 4.06, 27.15], [0.04, 0.05, 27.15], [2.07, 5.85, 27.2], [1.8, 2.05, 27.2]], "largest_force_eV_per_A": 0.015}, "notes_on_the_results": {"warnings": ["The slab of SrZrO₃ carries a field, by which its levels are put 0.16 eV lower at the interface than in its middle. The values are less sure for that."]}, "run_times": ["structure search with the learned potential PET-MAD and D3 (100 atoms): 264 s on 16 vCPUs (Intel Xeon).", "r²SCAN+rVV10 potentials and edges of a bulk crystal in our DFT code, 2 runs (5 to 20 atoms): 7 s each on 16 vCPUs (AMD EPYC, Intel Xeon).", "HSE06 band edges of a bulk crystal in our DFT code (5 atoms): 14 s on 16 vCPUs (Intel Xeon).", "HSE06 band edges of a bulk crystal in our DFT code (20 atoms): 8 s on 60 vCPUs (AMD EPYC).", "r²SCAN+rVV10 relaxation of a slab in our DFT code, 7 runs (50 to 100 atoms): 43 to 472 s each on 16 vCPUs (AMD EPYC).", "r²SCAN+rVV10 single point of a slab in our DFT code, 7 runs (50 to 100 atoms): 23 to 179 s each on 16 vCPUs (AMD EPYC, Intel Xeon)."]}